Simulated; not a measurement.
{"formula": "Y11Mn12C18", "space_group": "I-43m", "property": "orbital make-up of the electronic states", "method": {"name": "r²SCAN, with Löwdin's projections of the states", "program": "our DFT code", "known_error": "In our tests on 61 crystals, our DFT code and VASP agreed within 0.05 eV on a centre and 1 point on a share nine times in ten, but another choice of orbitals often changes a share by 10 to 60% of itself, and typically moves a centre by 0.1 eV, or by 0.3 for an early metal's d and 0.7 for a metal's p."}, "notes": ["Our DFT code projects the states on free atoms' orbitals, made orthogonal by Löwdin's method, and our own script averages over energy, so counts and shares are approximate.", "A shell's centre is the mean energy of the middle 80% of its filled states, over all its element's atoms, and its marks are the means around their 10% and 90% points. Its count includes its share of the bonds, so a formally empty shell has one too.", "Energies are from the Fermi level, and states are counted down to −12 eV, or −17 for Y 4d and C 2p. A shell may have gaps between its marks, so its centre is a mean and needn't be a level. Weight in a distant band can pull a mark far out, and the centre too.", "Densities of states are of both spins, and are converged to about 5%, except beside narrow peaks and in dips. Those at the Fermi level are averaged over about 0.1 eV, so beside a steep edge they take in its tail.", "The rest of the states lies in shells that aren't named, such as most elements' outer s, or in no orbital, as between the atoms. Most metals' empty p shells aren't projected on, so their neighbours' counts and shares take in part of that weight.", "The d shell of Y is wide enough to take in part of the neighbours' states, so its weight in the filled states and at the Fermi level can be too high.", "The remaining notes are on the crystal's structure and ground state.", "r²SCAN can give a metal moments that are too large, or that the real one lacks, and can choose the wrong order."], "caution": "The crystal's structure or ground state is in some doubt; see the notes after the results.", "values": {"filled_shells": {"Y 4d": {"electrons_per_atom": 2.0, "centre_eV": null, "lower_mark_eV": null, "upper_mark_eV": -0.7}, "Mn 3d": {"electrons_per_atom": 5.7, "centre_eV": -2.81, "lower_mark_eV": -5.3, "upper_mark_eV": -0.8}, "C 2p": {"electrons_per_atom": 3.3, "centre_eV": -3.93, "lower_mark_eV": -6.6, "upper_mark_eV": -1.6}}, "states_at_the_fermi_level_per_eV_per_atom": 0.22, "mean_states_per_eV_per_atom_in_ranges_from_the_fermi_level": {"−1.5 to 0 eV": 0.44, "−0.3 to 0 eV": 0.22, "0 to 0.3 eV": 0.32, "0 to 1.5 eV": 0.54}, "shares_at_the_fermi_level_percent": {"Mn 3d": 57, "Y 4d": 21, "C 2p": 15, "the rest": 6}, "states_at_the_fermi_level_per_eV_per_atom_of_its_element": {"Y 4d": 0.17, "Mn 3d": 0.43, "C 2p": 0.077}}, "structure": {"cell": {"a": 10.227}, "sites": [["Y", "2a", 0, 0, 0], ["Y", "8c", 0.2054, 0.2054, 0.2054], ["Y", "12d", 0.25, 0.5, 0], ["Mn", "24g", 0.0798, 0.0798, 0.7317], ["C", "12e", 0.4318, 0, 0], ["C", "24g", 0.2432, 0.2432, 0.4604]], "relaxed_in": "r²SCAN", "starting_structure": "a guess, made by putting other elements into another crystal's structure, and relaxing or resizing it with learned potentials"}, "ground_state": {"method": "r²SCAN", "program": "our DFT code", "energy_above_hull_meV_per_atom": 0, "magnetic_order": "ferrimagnetic", "kind_of_order_is_decided_in_this_method": false}, "notes_on_the_results": {"notes": ["Part of Y 4d lies far down, among the s bands, which pull its lower mark down to −9.9 eV, and can pull its centre too, which comes out at −3.42 eV, so neither is given as a value.", "Within 1.5 eV of the Fermi level the density of states, per eV and atom and averaged over about 0.1 eV, is highest (0.69) at +1.05 eV. Within 1.5 eV of the Fermi level it is lowest (0.17) at −0.10 eV.", "The remaining notes are on the crystal's structure and ground state.", "The magnetic order is undecided, since the runs disagree on how the lowest states rank.", "In its magnetic order, a distortion shifts atoms by up to 0.07 Å, which is averaged out in the structure that is given."]}, "run_times": {"this_property": ["Our DFT code, r²SCAN single point with density of states (41 atoms, 5×5×5 k-mesh, 9×9×9 k-mesh for the density of states, spin-polarised): 12 min on 16 vCPUs (AMD EPYC)."]}}